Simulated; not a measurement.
{"material": "Fd-3m Si(100) on I4mm Pb₂ZrTiO₆(100) [perovskite (110)]", "family": "junctions of semiconductors and insulators", "design": {"substrate": "Pb2ZrTiO6", "film": "Si", "fit": 1}, "method": "One abrupt interface between two stoichiometric slabs in vacuum, at 0 K, with the film strained to the substrate. Indices are on the axes of each space group's standard setting. Each crystal was relaxed beforehand in r²SCAN+rVV10 in VASP. The learned potential PET-MAD ranked its faces and endings, and with D3 chose the arrangement, and but for magnetic metals and some other magnets set the film's thinning and inner displacements and each slab's far face, which DFT holds as they are. r²SCAN+rVV10 in our DFT code (PAW, 480 eV, dipole correction) relaxed up to 6 Å on each side of the interface, and the same atoms of each slab alone, for up to three pairs of endings. The values are those of the pair with the highest work of separation less the cost of its two cuts, which is the potential's less what the bare slabs gain in DFT. That pair's bare substrate is then looked up in a table, made once beforehand, of the slabs that this library's calculations relaxed for the same cut of that face. The lowest in the same cell and on the same k-mesh is taken, unless one on another mesh, or in a smaller cell that tiles this one, is clearly lower. Any with more paired anions is passed over. The table's slab is run as it stands, in this cell and on this k-mesh, and here it's 0.27 J/m² lower than the search's own. So the work of separation, the substrate's bare levels and the dipole are that slab's. The bare film is the search's own, and may not be its lowest. The field that carries the joined cell's band edges to the interface is still fitted with the search's own slab. Band edges are those of the unstrained bulk crystals in HSE06, plus any spin–orbit shift, lined up by the atoms' potentials in each slab's middle, and followed to the interface along any field there. The spin–orbit shifts of Pb₂ZrTiO₆ are HSE06's own, on that build. They're how far the whole zone's edges move, against the mean potential, when the coupling is turned on.", "check_against_measurements": {"summary": "The valence offsets were compared with published measurements on 103 pairs, whatever face was measured, and the conduction offsets on 40, many of them derived from measured gaps. They were 0.91 and 0.93 eV off (root mean square). Half of the valence offsets were within 0.38 eV, but 19 missed by over 1 eV, and the worst by 3.9 eV. Sorted afterwards, those with a face that is said to be made neutral by a partly filled plane, or with a warning of a field, did no better than predicting no change, and those with a gap of over 6 eV were about 1.2 eV off. The work and the dipole are unchecked. About a fifth of the library was added after this comparison: most of its magnets, ordered alloys and semimetals, every crystal of over 24 atoms, and those with Pr, Nd or a noble gas.", "properties": {"valence offset": {"bar": "missed, with a mean error in a change of 0.92 eV, against a bar of 0.35 and 1.76 for predicting no change", "least_change_taken_as_resolved": "0.95 eV"}, "conduction offset": {"bar": "missed, with a mean error in a change of 0.70 eV, against a bar of 0.35 and 1.42 for predicting no change", "least_change_taken_as_resolved": "0.95 eV"}}}, "known_limit": "Our DFT code often warns that a k-mesh, which is shifted off Γ, lacks the crystal's symmetry. For 107 bulk crystals with that warning, the HSE06 gaps were within 0.1 eV of VASP's. Its effect on the slabs is untested.", "warnings": ["Pb₂ZrTiO₆ is a small ordered cell, which stands for a crystal whose mixed atoms are usually disordered. Its gap and band edges may differ from a random one's by a few tenths of an eV.", "Nothing tests how far the two crystals would react in time, or whether this interface could be grown. Other faces, endings or oxygen contents can give very different values."], "caution": "Some of these results are doubtful; see the notes after them.", "substrate": {"formula": "Pb2ZrTiO6", "space_group": "I4mm", "lattice_lengths_A": [5.683, 5.683, 8.287], "face": "(100)", "cells_in_the_ending": 1, "outer_planes_before_relaxing": "O₂, Pb₂ZrTiO₂ at 1.5 Å, O₄ at 2.9 Å (the cut goes through a plane of O₄, and leaves it partly filled, with O₂)", "on_the_relaxed_bare_face": "each element's outermost atom lies at a depth of 0.0 Å for Pb, 0.5 Å for O, 1.9 Å for Zr and 2.3 Å for Ti", "hse06_gap_eV": 3.11, "r2scan_rvv10_gap_without_spin_orbit_coupling_eV": 2.58, "spin_orbit_coupling_included": true, "bare_ionisation_energy_eV": 5.48, "bare_electron_affinity_eV": 2.36}, "film": {"formula": "Si", "space_group": "Fd-3m", "lattice_lengths_A": [5.431, 5.431, 5.431], "face": "(100)", "cells_in_the_ending": 1, "outer_planes_before_relaxing": "Si, Si at 1.4 Å, Si at 2.7 Å", "note": "The lattice lengths are the unstrained crystal's, and the bare levels the strained film's.", "hse06_gap_eV": 1.12, "r2scan_rvv10_gap_without_spin_orbit_coupling_eV": 0.72, "spin_orbit_coupling_included": false, "bare_ionisation_energy_eV": 5.2, "bare_electron_affinity_eV": 4.08}, "fit": "6 cells of Si(100) on 2 of Pb₂ZrTiO₆(100), with [001] along [010], in 94.2 Å² and 254 atoms; the film is strained by +4.6% and +1.7% in the plane and −2.7% along its normal", "values": {"valence_offset_eV": 2.25, "conduction_offset_eV": 0.25, "work_of_separation_J_per_m2": 1.37, "shortest_distance_across_A": 1.65, "interface_dipole_eV": 1.97, "alignment": "staggered (type II), with the lower conduction edge in Pb₂ZrTiO₆ and the higher valence edge in Si"}, "standard_errors": {}, "definitions": {"valence_offset_eV": "The film's valence edge less the substrate's.", "conduction_offset_eV": "The film's conduction edge less the substrate's.", "work_of_separation_J_per_m2": "The energy to part the interface into two relaxed slabs, with the film still strained.", "shortest_distance_across_A": "The shortest distance between an atom of the substrate and one of the film.", "interface_dipole_eV": "How far joining raises the film's levels against the substrate's, from where a common vacuum level puts them."}, "search": ["the learned potential PET-MAD, with D3's dispersion, relaxed 32 placings, and has a work of separation of 1.68 J/m² for this one, against its own bare slabs", "Pb₂ZrTiO₆ ends, before relaxing and in one cell of its face, in O₂, Pb₂ZrTiO₂ at 1.5 Å, O₄ at 2.9 Å (the cut goes through a plane of O₄, and leaves it partly filled, with O₂)", "Si ends, before relaxing and in one cell of its face, in Si, Si at 1.4 Å, Si at 2.7 Å", "Pb₂ZrTiO₆'s indices are on its ordered cell's axes, and its (100) is the (110) face of its parent perovskite", "the far face of Si, away from the interface, is capped with hydrogen, which the count of atoms includes"], "other_endings": [], "bonding": "shortest distance across 1.65 Å (Si–O, the film's atom first); contacts within 1.17 times their covalent radii and 0.7 Å of both atoms' shortest: Si–O 6.4 per nm² at 1.65–1.76 Å, Si–Pb 1.1 per nm² at 2.69 Å", "structure": {"cell_A": [[5.683, 0.0, 0.0], [0.0, 16.574, 0.0], [0.0, 0.0, 57.6]], "symbols": "O O Pb Pb Zr Ti O O O O O O Pb Pb Zr Ti O O O O O O Pb Pb Zr Ti O O O O O O Pb Pb Zr Ti O O O O O O Pb Pb Zr Ti O O O O O O Pb Pb Zr Ti O O O O O O Pb Pb Zr Ti O O O O O O Pb Pb Zr Ti O O O O O O Pb Pb Zr Ti O O O O O O Pb Pb Zr Ti O O O O O O Pb Pb Zr Ti O O O O O O Pb Pb Zr Ti O O O O O O Pb Pb Zr Ti O O O O O O Pb Pb Zr Ti O O O O Si Si Si Si Si Si Si Si Si Si Si Si Si Si Si Si Si H H Si Si Si Si Si Si Si Si Si Si Si Si Si Si Si Si Si H H Si Si Si Si Si Si Si Si Si Si Si Si Si Si Si Si Si H H Si Si Si Si Si Si Si Si Si Si Si Si Si Si Si Si Si H H Si Si Si Si Si Si Si Si Si Si Si Si Si Si Si Si Si H H Si Si Si Si Si Si Si Si Si Si Si Si Si Si Si Si Si H H", "substrate_atoms": 140, "positions_from_the_learned_potential_A": [[1.81, 6.65, 7.23], [4.35, 2.4, 7.19], [2.78, 0.2, 8.19], [3.12, 4.22, 7.91], [0.25, 6.49, 8.36], [5.59, 2.33, 8.45], [5.48, 4.53, 8.32], [0.29, 0.46, 8.42], [4.58, 2.46, 9.95], [1.73, 2.71, 9.3], [1.28, 6.54, 10.0], [4.04, 6.8, 9.56], [5.59, 4.3, 11.25], [0.16, 0.11, 11.2], [2.81, 2.4, 11.05], [2.92, 6.5, 11.05], [2.65, 0.43, 11.02], [3.03, 4.66, 11.13], [1.46, 6.78, 12.5], [4.22, 6.78, 12.5], [4.3, 2.64, 12.59], [1.38, 2.64, 12.59], [2.84, 0.07, 13.96], [2.84, 4.21, 13.96], [5.68, 6.49, 13.96], [5.68, 2.36, 13.96], [0.0, 4.54, 13.96], [5.68, 0.53, 13.96], [4.3, 2.64, 15.34], [1.38, 2.64, 15.34], [1.46, 6.78, 15.43], [4.22, 6.78, 15.43], [5.68, 4.21, 16.81], [5.68, 0.07, 16.81], [2.84, 2.35, 16.81], [2.84, 6.51, 16.81], [2.84, 0.39, 16.81], [2.84, 4.67, 16.81], [1.46, 6.78, 18.19], [4.22, 6.78, 18.19], [4.3, 2.64, 18.27], [1.38, 2.64, 18.27], [2.84, 0.07, 19.65], [2.84, 4.21, 19.65], [5.68, 6.49, 19.65], [5.68, 2.36, 19.65], [0.0, 4.54, 19.65], [5.68, 0.53, 19.65], [4.3, 2.64, 21.03], [1.38, 2.64, 21.03], [1.44, 6.67, 21.19], [4.22, 6.73, 21.14], [5.64, 4.36, 22.25], [0.2, 0.08, 22.4], [2.89, 2.37, 22.53], [2.73, 6.55, 22.52], [2.73, 0.46, 22.53], [2.92, 4.68, 22.55], [1.53, 6.46, 24.11], [4.29, 6.48, 23.94], [4.37, 2.71, 24.09], [1.48, 2.94, 24.04], [2.73, 16.36, 26.18], [2.88, 4.7, 25.06], [5.54, 6.79, 25.4], [0.17, 2.41, 25.18], [5.61, 4.61, 26.06], [0.39, 0.69, 25.24], [1.12, 2.88, 27.21], [4.14, 6.7, 26.92], [1.81, 14.93, 7.23], [4.35, 10.69, 7.19], [2.78, 8.49, 8.19], [3.12, 12.51, 7.91], [0.25, 14.78, 8.36], [5.59, 10.62, 8.45], [5.48, 12.82, 8.32], [0.29, 8.75, 8.42], [4.58, 10.74, 9.95], [1.73, 11.0, 9.3], [1.28, 14.83, 10.0], [4.04, 15.09, 9.56], [5.59, 12.59, 11.25], [0.16, 8.4, 11.2], [2.81, 10.69, 11.05], [2.92, 14.78, 11.05], [2.65, 8.72, 11.02], [3.03, 12.95, 11.13], [1.46, 15.07, 12.5], [4.22, 15.07, 12.5], [4.3, 10.92, 12.59], [1.38, 10.92, 12.59], [2.84, 8.36, 13.96], [2.84, 12.5, 13.96], [5.68, 14.78, 13.96], [5.68, 10.65, 13.96], [0.0, 12.82, 13.96], [5.68, 8.82, 13.96], [4.3, 10.92, 15.34], [1.38, 10.92, 15.34], [1.46, 15.07, 15.43], [4.22, 15.07, 15.43], [5.68, 12.5, 16.81], [5.68, 8.36, 16.81], [2.84, 10.63, 16.81], [2.84, 14.79, 16.81], [2.84, 8.68, 16.81], [2.84, 12.96, 16.81], [1.46, 15.07, 18.19], [4.22, 15.07, 18.19], [4.3, 10.92, 18.27], [1.38, 10.92, 18.27], [2.84, 8.36, 19.65], [2.84, 12.5, 19.65], [5.68, 14.78, 19.65], [5.68, 10.65, 19.65], [0.0, 12.82, 19.65], [5.68, 8.82, 19.65], [4.3, 10.92, 21.03], [1.38, 10.92, 21.03], [1.51, 15.08, 21.08], [4.28, 15.09, 21.15], [5.56, 12.59, 22.24], [5.36, 8.52, 22.48], [2.79, 10.68, 22.51], [2.89, 14.74, 22.53], [2.92, 8.64, 22.51], [2.96, 12.93, 22.37], [1.4, 14.88, 23.72], [4.23, 15.03, 23.9], [4.39, 10.8, 23.75], [1.39, 10.98, 23.95], [2.48, 8.97, 25.72], [3.17, 12.05, 26.55], [0.0, 14.67, 25.13], [5.68, 10.84, 25.06], [5.47, 12.73, 25.43], [5.62, 8.75, 25.05], [0.72, 10.41, 26.81], [5.1, 15.44, 26.91], [5.25, 15.55, 49.07], [4.04, 0.57, 47.81], [2.61, 15.76, 46.48], [4.02, 14.37, 45.16], [5.43, 15.75, 43.84], [4.01, 0.56, 42.52], [2.59, 15.75, 41.2], [4.01, 14.37, 39.88], [5.43, 15.75, 38.55], [4.01, 0.56, 37.23], [2.59, 15.75, 35.91], [4.01, 14.37, 34.59], [5.43, 15.75, 33.27], [4.06, 0.63, 32.0], [2.61, 15.85, 30.79], [3.95, 14.38, 29.58], [0.11, 15.24, 28.4], [5.67, 16.01, 50.41], [4.24, 14.49, 49.35], [5.25, 10.02, 49.07], [4.04, 11.62, 47.81], [2.61, 10.24, 46.48], [4.02, 8.84, 45.16], [5.43, 10.23, 43.84], [4.01, 11.61, 42.52], [2.59, 10.23, 41.2], [4.01, 8.85, 39.88], [5.43, 10.23, 38.55], [4.01, 11.61, 37.23], [2.59, 10.23, 35.91], [4.01, 8.85, 34.59], [5.43, 10.23, 33.27], [3.94, 11.54, 32.02], [2.59, 10.22, 30.56], [4.07, 8.88, 29.19], [5.25, 10.67, 28.02], [5.67, 10.48, 50.41], [4.24, 8.97, 49.35], [2.4, 12.78, 49.07], [1.19, 14.38, 47.81], [5.45, 13.0, 46.48], [1.17, 11.61, 45.16], [2.59, 12.99, 43.84], [1.17, 14.37, 42.52], [5.43, 12.99, 41.2], [1.17, 11.61, 39.88], [2.59, 12.99, 38.55], [1.17, 14.37, 37.23], [5.43, 12.99, 35.91], [1.17, 11.61, 34.59], [2.59, 12.99, 33.27], [1.17, 14.39, 32.01], [5.34, 12.97, 30.86], [1.06, 11.74, 29.47], [2.01, 13.65, 28.4], [2.83, 13.25, 50.41], [1.4, 11.73, 49.35], [5.25, 4.5, 49.07], [4.04, 6.09, 47.81], [2.61, 4.71, 46.48], [4.02, 3.32, 45.16], [5.43, 4.7, 43.84], [4.01, 6.08, 42.52], [2.59, 4.7, 41.2], [4.01, 3.32, 39.88], [5.43, 4.7, 38.55], [4.01, 6.08, 37.23], [2.59, 4.7, 35.91], [4.01, 3.32, 34.59], [5.43, 4.7, 33.27], [4.05, 6.09, 31.87], [2.67, 4.67, 30.52], [4.05, 3.29, 29.08], [0.16, 4.25, 27.68], [5.67, 4.96, 50.41], [4.24, 3.44, 49.35], [2.4, 7.26, 49.07], [1.19, 8.86, 47.81], [5.45, 7.48, 46.48], [1.17, 6.08, 45.16], [2.59, 7.46, 43.84], [1.17, 8.85, 42.52], [5.43, 7.46, 41.2], [1.17, 6.08, 39.88], [2.59, 7.46, 38.55], [1.17, 8.85, 37.23], [5.43, 7.46, 35.91], [1.17, 6.08, 34.59], [2.59, 7.46, 33.27], [1.17, 8.81, 31.88], [5.5, 7.4, 30.45], [1.31, 5.95, 29.06], [2.85, 7.33, 27.81], [2.83, 7.72, 50.41], [1.4, 6.21, 49.35], [2.4, 1.73, 49.07], [1.19, 3.33, 47.81], [5.45, 1.95, 46.48], [1.17, 0.56, 45.16], [2.59, 1.94, 43.84], [1.17, 3.32, 42.52], [5.43, 1.94, 41.2], [1.17, 0.56, 39.88], [2.59, 1.94, 38.55], [1.17, 3.32, 37.23], [5.43, 1.94, 35.91], [1.17, 0.56, 34.59], [2.59, 1.94, 33.27], [1.19, 3.33, 31.89], [5.41, 1.96, 30.56], [1.21, 0.54, 29.38], [2.43, 1.93, 27.89], [2.83, 2.2, 50.41], [1.4, 0.68, 49.35]], "relaxed_positions_A": [[1.81, 6.65, 7.23], [4.35, 2.4, 7.19], [2.78, 0.2, 8.19], [3.12, 4.22, 7.91], [0.25, 6.49, 8.36], [5.59, 2.33, 8.45], [5.48, 4.53, 8.32], [0.29, 0.46, 8.42], [4.58, 2.46, 9.95], [1.73, 2.71, 9.3], [1.28, 6.54, 10.0], [4.04, 6.8, 9.56], [5.59, 4.3, 11.25], [0.16, 0.11, 11.2], [2.81, 2.4, 11.05], [2.92, 6.5, 11.05], [2.65, 0.43, 11.02], [3.03, 4.66, 11.13], [1.46, 6.78, 12.5], [4.22, 6.78, 12.5], [4.3, 2.64, 12.59], [1.38, 2.64, 12.59], [2.84, 0.07, 13.96], [2.84, 4.21, 13.96], [5.68, 6.49, 13.96], [5.68, 2.36, 13.96], [0.0, 4.54, 13.96], [5.68, 0.53, 13.96], [4.3, 2.64, 15.34], [1.38, 2.64, 15.34], [1.46, 6.78, 15.43], [4.22, 6.78, 15.43], [5.68, 4.21, 16.81], [5.68, 0.07, 16.81], [2.84, 2.35, 16.81], [2.84, 6.51, 16.81], [2.84, 0.39, 16.81], [2.84, 4.67, 16.81], [1.46, 6.78, 18.19], [4.22, 6.78, 18.19], [4.3, 2.64, 18.27], [1.38, 2.64, 18.27], [2.84, 0.07, 19.65], [2.84, 4.21, 19.65], [5.68, 6.49, 19.65], [5.68, 2.36, 19.65], [0.0, 4.54, 19.65], [5.68, 0.53, 19.65], [4.3, 2.64, 21.03], [1.38, 2.64, 21.03], [1.42, 6.69, 21.17], [4.19, 6.73, 21.1], [5.61, 4.4, 22.3], [0.13, 0.07, 22.43], [2.88, 2.37, 22.52], [2.75, 6.55, 22.51], [2.77, 0.44, 22.51], [2.95, 4.68, 22.5], [1.5, 6.42, 24.08], [4.3, 6.5, 23.91], [4.41, 2.78, 24.05], [1.49, 2.98, 24.05], [2.82, 16.52, 26.1], [2.86, 4.71, 25.08], [5.53, 6.83, 25.4], [0.16, 2.43, 25.18], [5.61, 4.69, 26.1], [0.39, 0.72, 25.14], [1.13, 2.94, 27.23], [4.1, 6.84, 26.89], [1.81, 14.93, 7.23], [4.35, 10.69, 7.19], [2.78, 8.49, 8.19], [3.12, 12.51, 7.91], [0.25, 14.78, 8.36], [5.59, 10.62, 8.45], [5.48, 12.82, 8.32], [0.29, 8.75, 8.42], [4.58, 10.74, 9.95], [1.73, 11.0, 9.3], [1.28, 14.83, 10.0], [4.04, 15.09, 9.56], [5.59, 12.59, 11.25], [0.16, 8.4, 11.2], [2.81, 10.69, 11.05], [2.92, 14.78, 11.05], [2.65, 8.72, 11.02], [3.03, 12.95, 11.13], [1.46, 15.07, 12.5], [4.22, 15.07, 12.5], [4.3, 10.92, 12.59], [1.38, 10.92, 12.59], [2.84, 8.36, 13.96], [2.84, 12.5, 13.96], [5.68, 14.78, 13.96], [5.68, 10.65, 13.96], [0.0, 12.82, 13.96], [5.68, 8.82, 13.96], [4.3, 10.92, 15.34], [1.38, 10.92, 15.34], [1.46, 15.07, 15.43], [4.22, 15.07, 15.43], [5.68, 12.5, 16.81], [5.68, 8.36, 16.81], [2.84, 10.63, 16.81], [2.84, 14.79, 16.81], [2.84, 8.68, 16.81], [2.84, 12.96, 16.81], [1.46, 15.07, 18.19], [4.22, 15.07, 18.19], [4.3, 10.92, 18.27], [1.38, 10.92, 18.27], [2.84, 8.36, 19.65], [2.84, 12.5, 19.65], [5.68, 14.78, 19.65], [5.68, 10.65, 19.65], [0.0, 12.82, 19.65], [5.68, 8.82, 19.65], [4.3, 10.92, 21.03], [1.38, 10.92, 21.03], [1.48, 15.07, 21.09], [4.23, 15.11, 21.08], [5.56, 12.61, 22.28], [5.4, 8.51, 22.46], [2.8, 10.68, 22.51], [2.88, 14.76, 22.53], [2.92, 8.64, 22.47], [2.98, 12.95, 22.31], [1.47, 14.86, 23.79], [4.33, 14.99, 23.78], [4.41, 10.82, 23.74], [1.41, 11.08, 23.93], [2.53, 8.94, 25.62], [3.18, 11.9, 26.75], [0.02, 14.65, 25.15], [5.71, 10.85, 25.04], [5.39, 12.72, 25.43], [5.72, 8.77, 24.95], [0.45, 10.41, 26.81], [5.11, 15.51, 26.88], [5.25, 15.6, 49.09], [4.04, 0.63, 47.83], [2.62, 15.82, 46.51], [4.02, 14.42, 45.19], [5.44, 15.81, 43.87], [4.02, 0.62, 42.55], [2.6, 15.81, 41.22], [4.02, 14.43, 39.9], [5.44, 15.81, 38.58], [4.02, 0.62, 37.26], [2.6, 15.81, 35.94], [4.02, 14.43, 34.62], [5.44, 15.81, 33.3], [4.04, 0.67, 32.03], [2.61, 15.89, 30.8], [3.91, 14.44, 29.52], [0.1, 15.31, 28.38], [5.68, 16.06, 50.44], [4.24, 14.55, 49.37], [5.25, 10.08, 49.09], [4.04, 11.68, 47.83], [2.62, 10.3, 46.51], [4.02, 8.9, 45.19], [5.44, 10.28, 43.87], [4.02, 11.66, 42.55], [2.6, 10.28, 41.22], [4.02, 8.9, 39.9], [5.44, 10.28, 38.58], [4.02, 11.66, 37.26], [2.6, 10.28, 35.94], [4.02, 8.9, 34.62], [5.44, 10.28, 33.3], [3.98, 11.61, 32.03], [2.6, 10.28, 30.64], [4.05, 8.93, 29.27], [5.22, 10.72, 28.18], [5.68, 10.54, 50.44], [4.24, 9.02, 49.37], [2.41, 12.84, 49.09], [1.2, 14.44, 47.83], [5.46, 13.06, 46.51], [1.18, 11.66, 45.19], [2.6, 13.05, 43.87], [1.18, 14.43, 42.55], [5.44, 13.05, 41.22], [1.18, 11.66, 39.9], [2.6, 13.05, 38.58], [1.18, 14.43, 37.26], [5.44, 13.05, 35.94], [1.18, 11.66, 34.62], [2.6, 13.05, 33.3], [1.16, 14.45, 32.01], [5.34, 13.04, 30.81], [1.15, 11.8, 29.47], [2.0, 13.77, 28.29], [2.84, 13.3, 50.44], [1.4, 11.79, 49.37], [5.25, 4.55, 49.09], [4.04, 6.15, 47.83], [2.62, 4.77, 46.51], [4.02, 3.37, 45.19], [5.44, 4.76, 43.87], [4.02, 6.14, 42.55], [2.6, 4.76, 41.22], [4.02, 3.38, 39.9], [5.44, 4.76, 38.58], [4.02, 6.14, 37.26], [2.6, 4.76, 35.94], [4.02, 3.38, 34.62], [5.44, 4.76, 33.3], [4.06, 6.14, 31.9], [2.69, 4.72, 30.54], [4.04, 3.33, 29.11], [0.17, 4.3, 27.71], [5.68, 5.02, 50.44], [4.24, 3.5, 49.37], [2.41, 7.31, 49.09], [1.2, 8.91, 47.83], [5.46, 7.53, 46.51], [1.18, 6.14, 45.19], [2.6, 7.52, 43.87], [1.18, 8.9, 42.55], [5.44, 7.52, 41.22], [1.18, 6.14, 39.9], [2.6, 7.52, 38.58], [1.18, 8.9, 37.26], [5.44, 7.52, 35.94], [1.18, 6.14, 34.62], [2.6, 7.52, 33.3], [1.17, 8.87, 31.92], [5.51, 7.45, 30.49], [1.33, 6.01, 29.08], [2.84, 7.46, 27.84], [2.84, 7.78, 50.44], [1.4, 6.26, 49.37], [2.41, 1.79, 49.09], [1.2, 3.39, 47.83], [5.46, 2.01, 46.51], [1.18, 0.61, 45.19], [2.6, 2.0, 43.87], [1.18, 3.38, 42.55], [5.44, 2.0, 41.22], [1.18, 0.62, 39.9], [2.6, 2.0, 38.58], [1.18, 3.38, 37.26], [5.44, 2.0, 35.94], [1.18, 0.62, 34.62], [2.6, 2.0, 33.3], [1.2, 3.38, 31.91], [5.41, 1.99, 30.6], [1.19, 0.59, 29.41], [2.41, 1.97, 27.96], [2.84, 2.25, 50.44], [1.4, 0.74, 49.37]], "largest_force_eV_per_A": 0.049}, "notes_on_the_results": {"warnings": ["The slab of Pb₂ZrTiO₆ carries a field, by which its levels are put 0.12 eV lower at the interface than in its middle. The values are less sure for that.", "Pb₂ZrTiO₆'s bare levels, and so the dipole, are those of its partly filled plane, and may be far from a real surface's. So may the line-up, where the crystals hardly bond.", "Alone, the slab of Si has states deep in its gap, as a face that isn't fully reconstructed does. Its bare levels, the dipole and the work may therefore be far from a real surface's, and so may the line-up where the crystals hardly bond.", "The joined cell has next to no gap in r²SCAN, so the offsets depend on how the states there are filled.", "The joined cell has rearranged, moving an atom of Pb in Pb₂ZrTiO₆ by 1.6 Å, and another search could end elsewhere.", "The crystals have begun to react or mix, and the values include that. These atoms have lost at least half of their shortest bonds to their own crystal, and are bonded to the other: 1 Pb of Pb₂ZrTiO₆ (from O to Si).", "Alone, the slab of Pb₂ZrTiO₆ has rearranged, moving an atom of O by 2.9 Å. Its bare levels are that slab's, and the work is measured against it.", "The method joins the film to the table's slab again only where under 0.5 J/m² of work is left, so this joined cell is the search's own, and may not be the lowest. A lower one would have a higher work, and could have another line-up and dipole.", "The comparison with measurements had each search's own bare slabs and joined cell, so it doesn't test a work that is found this way.", "The comparison with measurements had no search of the whole zone, and took every spin–orbit shift from r²SCAN, so it doesn't test how the edges of Pb₂ZrTiO₆ are found here."]}, "run_times": ["structure search with the learned potential PET-MAD and D3 (254 atoms): 1,030 s on 16 vCPUs (AMD EPYC).", "r²SCAN+rVV10 potentials and edges of a bulk crystal in our DFT code, 2 runs (2 to 10 atoms): 5 to 7 s each on 16 vCPUs (AMD EPYC, Intel Xeon).", "HSE06 band edges of a bulk crystal in our DFT code, 2 runs (2 to 10 atoms): 6 to 39 s each on 16 vCPUs (Intel Xeon).", "r²SCAN+rVV10 relaxation of a slab in our DFT code, 3 runs (114 to 254 atoms): 90 to 2,163 s each on 16 vCPUs (AMD EPYC).", "r²SCAN+rVV10 single point of a slab in our DFT code, 3 runs (114 to 254 atoms): 55 to 521 s each on 16 vCPUs (AMD EPYC, Intel Xeon).", "r²SCAN+rVV10 single point of the table's slab in our DFT code (140 atoms): 123 s on 16 vCPUs (Intel Xeon).", "HSE06 band edges of Pb₂ZrTiO₆, at listed points and over the zone, in our DFT code (10 atoms): 21 s on 16 vCPUs (AMD EPYC).", "HSE06 band edges of Pb₂ZrTiO₆ over the zone, without and with spin–orbit coupling, each started from r²SCAN, in our DFT code (10 atoms): 351 s on 16 vCPUs (Intel Xeon).", "HSE06 band edges of Si, at listed points and over the zone, in our DFT code (2 atoms): 7 s on 16 vCPUs (AMD EPYC)."]}